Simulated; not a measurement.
{"series": "Diffusion of the Ti interstitial along grain boundaries of TiSi2 (C54)", "what_changes": "the boundary", "about": "These values are gathered from the members' own records, and the series may have further members that aren't given here. A pair of members is compared in the methods that have both. The methods disagree on it if two put it in opposite orders, each by more than any stated margin, and it's otherwise too close to tell if one is within that margin. Signs are counted likewise. A percentage is null where the mean size is within the margin. Agreement between methods doesn't show that they're right.", "quantities": [{"quantity": "migration barrier in the easiest direction, in eV", "methods_and_checks": ["r²SCAN forms and saddles in the DFT code, from a learned potential's search, with the other methods as single points on those structures, scaled to their own lattices. They're at 0 K, with one defect in a small periodic cell. Each migration barrier counts from the lowest state in its own cell, so a boundary that binds the mover can have a higher one than the crystal and still carry more. A migration barrier leaves out the cost of forming the defect. Antisites weren't sought beside a guest, while one of the host's own defects stands for any small group that was found with that atom less or more. Too few measurements could be compared to pass or fail our migration barriers in conducting compounds. The mean error of r²SCAN was 1.56 eV for 3 loosely measured activation energies of guests in films of TiN (205% of their size, with all of ours too high). Such measurements disagree widely, and a film may have open gaps between its grains."], "members": [{"member": "(011) twin boundary", "note": "For the Ti interstitial, at the boundary: its route along [01-1] passes a form with an atom on another element's site, and such routes weren't sought systematically.", "r²SCAN": 1.13, "PBEsol": 1.07, "RPBE": 0.99}, {"member": "(101) twin boundary", "note": "For the Ti interstitial, at the boundary: its highest hop along [-101] moves 5 atoms at once, by 7.2 Å in all, in a cell only 9.6 Å wide, so its barrier may depend on that width.", "r²SCAN": 0.97, "PBEsol": 1.01, "RPBE": 0.88}, {"member": "(131) twin boundary", "note": "For the Ti interstitial, at the boundary: its route along [10-1] passes a form with an atom on another element's site, and such routes weren't sought systematically.", "r²SCAN": 1.77, "PBEsol": 1.62, "RPBE": 1.55}, {"member": "(113) twin boundary", "note": "For the Ti interstitial, at the boundary: its route along [1-10] passes a form with an atom on another element's site, and such routes weren't sought systematically. For the Ti interstitial, at the boundary: its highest hop along [1-10] moves 4 atoms at once, by 6.3 Å in all, in a cell only 8.3 Å wide, so its barrier may depend on that width.", "r²SCAN": 1.81, "PBEsol": 1.72, "RPBE": 1.62}], "agreement": {"margin": 0.05, "all methods": {"on_each_member's_sign": {"agree": 4, "disagree": 0}, "on_each_pair's_order": {"agree": 5, "disagree": 0, "too_close_to_tell": 1}}, "PBEsol against r²SCAN": {"on_each_member's_sign": {"agree": 4, "disagree": 0}, "on_each_pair's_order": {"agree": 5, "disagree": 0, "too_close_to_tell": 1}, "mean_difference": -0.065, "mean_absolute_difference_as_percent_of_the_mean_size": 6.0, "mean_absolute_difference_in_changes_between_members_as_percent_of_their_mean_size": 19.0}, "RPBE against r²SCAN": {"on_each_member's_sign": {"agree": 4, "disagree": 0}, "on_each_pair's_order": {"agree": 5, "disagree": 0, "too_close_to_tell": 1}, "mean_difference": -0.16, "mean_absolute_difference_as_percent_of_the_mean_size": 11.3, "mean_absolute_difference_in_changes_between_members_as_percent_of_their_mean_size": 13.9}}}, {"quantity": "segregation energy of the lowest state, in eV (negative where it's bound)", "methods_and_checks": ["r²SCAN forms and saddles in the DFT code, from a learned potential's search, with the other methods as single points on those structures, scaled to their own lattices. They're at 0 K, with one defect in a small periodic cell. Each migration barrier counts from the lowest state in its own cell, so a boundary that binds the mover can have a higher one than the crystal and still carry more. A migration barrier leaves out the cost of forming the defect. Antisites weren't sought beside a guest, while one of the host's own defects stands for any small group that was found with that atom less or more. Too few measurements could be compared to pass or fail our migration barriers in conducting compounds. The mean error of r²SCAN was 1.56 eV for 3 loosely measured activation energies of guests in films of TiN (205% of their size, with all of ours too high). Such measurements disagree widely, and a film may have open gaps between its grains. The perfect crystal's energy, from which a segregation energy counts, is corrected to a cell of 384 sites, by r²SCAN's change there, in every method. "], "members": [{"member": "(011) twin boundary", "note": "For the Ti interstitial, at the boundary: its route along [01-1] passes a form with an atom on another element's site, and such routes weren't sought systematically. For the Ti interstitial, in the perfect crystal: its route in any direction passes a form with an atom on another element's site, and such routes weren't sought systematically.", "r²SCAN": -1.36, "PBEsol": -1.64, "RPBE": -1.38}, {"member": "(101) twin boundary", "note": "For the Ti interstitial, at the boundary: its highest hop along [-101] moves 5 atoms at once, by 7.2 Å in all, in a cell only 9.6 Å wide, so its barrier may depend on that width. For the Ti interstitial, in the perfect crystal: its route in any direction passes a form with an atom on another element's site, and such routes weren't sought systematically.", "r²SCAN": 0.24, "PBEsol": 0.23, "RPBE": 0.2}, {"member": "(131) twin boundary", "note": "For the Ti interstitial, at the boundary: its route along [10-1] passes a form with an atom on another element's site, and such routes weren't sought systematically. For the Ti interstitial, in the perfect crystal: its route in any direction passes a form with an atom on another element's site, and such routes weren't sought systematically.", "r²SCAN": -0.96, "PBEsol": -0.95, "RPBE": -0.89}, {"member": "(113) twin boundary", "note": "For the Ti interstitial, at the boundary: its route along [1-10] passes a form with an atom on another element's site, and such routes weren't sought systematically. For the Ti interstitial, at the boundary: its highest hop along [1-10] moves 4 atoms at once, by 6.3 Å in all, in a cell only 8.3 Å wide, so its barrier may depend on that width. For the Ti interstitial, in the perfect crystal: its route in any direction passes a form with an atom on another element's site, and such routes weren't sought systematically.", "r²SCAN": -2.94, "PBEsol": -2.76, "RPBE": -2.66}], "agreement": {"margin": 0.05, "all methods": {"on_each_member's_sign": {"agree": 4, "disagree": 0}, "on_each_pair's_order": {"agree": 6, "disagree": 0}}, "PBEsol against r²SCAN": {"on_each_member's_sign": {"agree": 4, "disagree": 0}, "on_each_pair's_order": {"agree": 6, "disagree": 0}, "mean_difference": -0.025, "mean_absolute_difference_as_percent_of_the_mean_size": 8.7, "mean_absolute_difference_in_changes_between_members_as_percent_of_their_mean_size": 14.1}, "RPBE against r²SCAN": {"on_each_member's_sign": {"agree": 4, "disagree": 0}, "on_each_pair's_order": {"agree": 6, "disagree": 0}, "mean_difference": 0.0725, "mean_absolute_difference_as_percent_of_the_mean_size": 7.5, "mean_absolute_difference_in_changes_between_members_as_percent_of_their_mean_size": 10.6}}}, {"quantity": "migration barrier in the easiest direction less the perfect crystal's, in eV", "methods_and_checks": ["r²SCAN forms and saddles in the DFT code, from a learned potential's search, with the other methods as single points on those structures, scaled to their own lattices. They're at 0 K, with one defect in a small periodic cell. Each migration barrier counts from the lowest state in its own cell, so a boundary that binds the mover can have a higher one than the crystal and still carry more. A migration barrier leaves out the cost of forming the defect. Antisites weren't sought beside a guest, while one of the host's own defects stands for any small group that was found with that atom less or more. Too few measurements could be compared to pass or fail our migration barriers in conducting compounds. The mean error of r²SCAN was 1.56 eV for 3 loosely measured activation energies of guests in films of TiN (205% of their size, with all of ours too high). Such measurements disagree widely, and a film may have open gaps between its grains."], "members": [{"member": "(011) twin boundary", "note": "For the Ti interstitial, at the boundary: its route along [01-1] passes a form with an atom on another element's site, and such routes weren't sought systematically. For the Ti interstitial, in the perfect crystal: its route in any direction passes a form with an atom on another element's site, and such routes weren't sought systematically.", "r²SCAN": 0.05, "PBEsol": -0.02, "RPBE": 0.04}, {"member": "(101) twin boundary", "note": "For the Ti interstitial, at the boundary: its highest hop along [-101] moves 5 atoms at once, by 7.2 Å in all, in a cell only 9.6 Å wide, so its barrier may depend on that width. For the Ti interstitial, in the perfect crystal: its route in any direction passes a form with an atom on another element's site, and such routes weren't sought systematically.", "r²SCAN": -0.11, "PBEsol": -0.08, "RPBE": -0.07}, {"member": "(131) twin boundary", "note": "For the Ti interstitial, at the boundary: its route along [10-1] passes a form with an atom on another element's site, and such routes weren't sought systematically. For the Ti interstitial, in the perfect crystal: its route in any direction passes a form with an atom on another element's site, and such routes weren't sought systematically.", "r²SCAN": 0.69, "PBEsol": 0.53, "RPBE": 0.6}, {"member": "(113) twin boundary", "note": "For the Ti interstitial, at the boundary: its route along [1-10] passes a form with an atom on another element's site, and such routes weren't sought systematically. For the Ti interstitial, at the boundary: its highest hop along [1-10] moves 4 atoms at once, by 6.3 Å in all, in a cell only 8.3 Å wide, so its barrier may depend on that width. For the Ti interstitial, in the perfect crystal: its route in any direction passes a form with an atom on another element's site, and such routes weren't sought systematically.", "r²SCAN": 0.73, "PBEsol": 0.64, "RPBE": 0.67}], "agreement": {"margin": 0.05, "all methods": {"on_each_member's_sign": {"agree": 3, "disagree": 0, "too_close_to_tell": 1}, "on_each_pair's_order": {"agree": 5, "disagree": 0, "too_close_to_tell": 1}}, "PBEsol against r²SCAN": {"on_each_member's_sign": {"agree": 3, "disagree": 0, "too_close_to_tell": 1}, "on_each_pair's_order": {"agree": 5, "disagree": 0, "too_close_to_tell": 1}, "mean_difference": -0.0725, "mean_absolute_difference_as_percent_of_the_mean_size": 22.2, "mean_absolute_difference_in_changes_between_members_as_percent_of_their_mean_size": 18.7}, "RPBE against r²SCAN": {"on_each_member's_sign": {"agree": 3, "disagree": 0, "too_close_to_tell": 1}, "on_each_pair's_order": {"agree": 5, "disagree": 0, "too_close_to_tell": 1}, "mean_difference": -0.03, "mean_absolute_difference_as_percent_of_the_mean_size": 12.7, "mean_absolute_difference_in_changes_between_members_as_percent_of_their_mean_size": 13.9}}}, {"quantity": "activation energy of that mover's dilute flux in the easiest direction less the perfect crystal's, in eV (with the segregation energy counted)", "methods_and_checks": ["r²SCAN forms and saddles in the DFT code, from a learned potential's search, with the other methods as single points on those structures, scaled to their own lattices. They're at 0 K, with one defect in a small periodic cell. Each migration barrier counts from the lowest state in its own cell, so a boundary that binds the mover can have a higher one than the crystal and still carry more. A migration barrier leaves out the cost of forming the defect. Antisites weren't sought beside a guest, while one of the host's own defects stands for any small group that was found with that atom less or more. Too few measurements could be compared to pass or fail our migration barriers in conducting compounds. The mean error of r²SCAN was 1.56 eV for 3 loosely measured activation energies of guests in films of TiN (205% of their size, with all of ours too high). Such measurements disagree widely, and a film may have open gaps between its grains. The perfect crystal's energy, from which a segregation energy counts, is corrected to a cell of 384 sites, by r²SCAN's change there, in every method. "], "members": [{"member": "(011) twin boundary", "note": "For the Ti interstitial, at the boundary: its route along [01-1] passes a form with an atom on another element's site, and such routes weren't sought systematically. For the Ti interstitial, in the perfect crystal: its route in any direction passes a form with an atom on another element's site, and such routes weren't sought systematically.", "r²SCAN": -1.31, "PBEsol": -1.66, "RPBE": -1.34}, {"member": "(101) twin boundary", "note": "For the Ti interstitial, at the boundary: its highest hop along [-101] moves 5 atoms at once, by 7.2 Å in all, in a cell only 9.6 Å wide, so its barrier may depend on that width. For the Ti interstitial, in the perfect crystal: its route in any direction passes a form with an atom on another element's site, and such routes weren't sought systematically.", "r²SCAN": 0.14, "PBEsol": 0.15, "RPBE": 0.12}, {"member": "(131) twin boundary", "note": "For the Ti interstitial, at the boundary: its route along [10-1] passes a form with an atom on another element's site, and such routes weren't sought systematically. For the Ti interstitial, in the perfect crystal: its route in any direction passes a form with an atom on another element's site, and such routes weren't sought systematically.", "r²SCAN": -0.27, "PBEsol": -0.41, "RPBE": -0.29}, {"member": "(113) twin boundary", "note": "For the Ti interstitial, at the boundary: its route along [1-10] passes a form with an atom on another element's site, and such routes weren't sought systematically. For the Ti interstitial, at the boundary: its highest hop along [1-10] moves 4 atoms at once, by 6.3 Å in all, in a cell only 8.3 Å wide, so its barrier may depend on that width. For the Ti interstitial, in the perfect crystal: its route in any direction passes a form with an atom on another element's site, and such routes weren't sought systematically.", "r²SCAN": -2.21, "PBEsol": -2.12, "RPBE": -1.99}], "agreement": {"margin": 0.05, "all methods": {"on_each_member's_sign": {"agree": 4, "disagree": 0}, "on_each_pair's_order": {"agree": 6, "disagree": 0}}, "PBEsol against r²SCAN": {"on_each_member's_sign": {"agree": 4, "disagree": 0}, "on_each_pair's_order": {"agree": 6, "disagree": 0}, "mean_difference": -0.0975, "mean_absolute_difference_as_percent_of_the_mean_size": 15.0, "mean_absolute_difference_in_changes_between_members_as_percent_of_their_mean_size": 18.2}, "RPBE against r²SCAN": {"on_each_member's_sign": {"agree": 4, "disagree": 0}, "on_each_pair's_order": {"agree": 6, "disagree": 0}, "mean_difference": 0.0375, "mean_absolute_difference_as_percent_of_the_mean_size": 7.4, "mean_absolute_difference_in_changes_between_members_as_percent_of_their_mean_size": 9.3}}}]}